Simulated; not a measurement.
{"subject": "Segregation of Al to the Σ13 (431)[-111] symmetric tilt boundary of Mo (bcc)", "series": ["Guests at the Σ13 (431)[-111] symmetric tilt boundary of Mo (bcc), in which the guest changes", "Al at the grain boundaries of Mo (bcc), in which the boundary changes", "Al at the Σ13 (431)[-111] symmetric tilt boundary of bcc metals, in which the host changes"], "method": "Plane-wave PAW r²SCAN, at a cutoff of 450 eV, with no spin–orbit coupling, zero-point energy or entropy. The periodic cell has 160 sites and one guest for every 1.01 nm² of the boundary, 10.3 Å from its images. Its size is fixed, and its second boundary, whose atoms are held, is 12.6 Å away. The learned potential PET-MAD proposed forms at the boundary from 21 starts. r²SCAN relaxed 6 of those forms, mostly the likeliest to be lowest. The perfect crystal, in a cell of 128 sites, was searched likewise. The starts had the guest both on sites and in holes, and an atom that it replaces goes to the perfect crystal. A guest beside a vacancy wasn't tried, and a large one may lie lower there. Relaxations ran to 0.015 eV/Å, looser than the program's default, on 4 k-points with a Gaussian smearing of 0.25 eV. Each energy is a single point on 24 k-points, at a smearing of 0.15 eV, with a search for lower electronic states, extrapolated to no smearing. In those the program solves a few k-points and interpolates to the rest, which isn't its default, and the search's trials take a coarser mesh. The other cells' meshes are about as dense. The other methods are such single points on r²SCAN's lowest structures, scaled to their own volume of Mo: PBEsol (300 eV, lengths × 0.9932) and RPBE (300 eV, lengths × 1.008). Neighbours are an element's atoms up to 1.25 times as far as its nearest. A segregation energy is a form's energy less that of the guest's lowest form in the perfect crystal, so a negative one means that the boundary binds it. Whether the guest would dissolve or precipitate isn't tested.", "known_errors": "In our tests on 14 cases in metals, twice the area moved the lowest segregation energy by 0.04 eV on average (6% of the mean size, and at most 0.20 eV), and the change in the work of separation by 0.05 eV on average (5% of the mean size, and at most 0.39 eV). Harder searches on other potentials found a form over 0.05 eV lower, in the bulk or at the boundary, in none of 40 random cases, and on the faces in 1 of 40.", "lab_check": "This sort missed its lab check, of segregation energies in metals. Differences between guests' enthalpies in one metal were off by 0.43 eV, or 139% of their measured size. The median of three of our higher-energy boundaries stood for a polycrystal. Ours is the lowest site's energy at 0 K, while a measurement is made hot, and averages over many sites.", "clean_boundary": {"method": "r²SCAN", "crystal": "bcc", "sigma": 13, "disorientation_deg": 27.8, "energy_J_m2": 1.931, "excess_volume_A": 0.25, "work_of_separation_J_m2": 4.53, "roomiest_hole_radius_A": 2.06, "roomiest_hole_radius_in_the_bulk_A": 1.76, "repeat_in_coincidence_cells": 1, "found_by": "A search of 2,399 trials on interatomic potentials, ranked by the learned PET-MAD, varied the grains' slide, the boundary's number of atoms and its repeat, at the crystal's composition. r²SCAN relaxed the lowest candidates, and this is the lowest of those that ended soundly, or the simplest that ties with it."}, "in_the_perfect_crystal": [{"form": "in place of Mo", "r²SCAN": {"site_without_the_guest": {"neighbours": "14 Mo at a mean 2.91 Å", "Voronoi_volume_A3": 15.6}, "guest_to_neighbours_A": {"Mo": [2.76, 2.76, 2.76, 2.76, 2.76, 2.76, 2.76, 2.76, 3.11, 3.11, 3.11, 3.11, 3.11, 3.11]}, "guest_Voronoi_volume_A3": 15.9, "largest_move_of_the_host_A": 0.04, "guest_Bader_charge_e": 1.03}}], "at_the_boundary": [{"form": "in place of Mo, 0.6 Å from the plane (the tightest site)", "such_places_per_nm2": 7.9, "r²SCAN": {"site_without_the_guest": {"neighbours": "10 Mo at a mean 2.78 Å", "Voronoi_volume_A3": 15.5}, "guest_to_neighbours_A": {"Mo": [2.53, 2.57, 2.67, 2.73, 2.74, 2.74, 2.86, 2.92, 2.92, 3.03, 3.16]}, "guest_Voronoi_volume_A3": 15.5, "largest_move_of_the_host_A": 0.09, "guest_Bader_charge_e": 1.02, "segregation_energy_eV": -0.15}}, {"form": "in place of Mo, 2.9 Å from the plane", "such_places_per_nm2": 7.9, "r²SCAN": {"site_without_the_guest": {"neighbours": "14 Mo at a mean 2.90 Å", "Voronoi_volume_A3": 15.5}, "guest_to_neighbours_A": {"Mo": [2.71, 2.72, 2.72, 2.74, 2.76, 2.77, 2.8, 2.83, 2.93, 3.06, 3.08, 3.12, 3.14, 3.17]}, "guest_Voronoi_volume_A3": 15.7, "largest_move_of_the_host_A": 0.09, "guest_Bader_charge_e": 1.05, "segregation_energy_eV": 0.01}}, {"form": "in place of Mo, 0.9 Å from the plane (the roomiest site)", "such_places_per_nm2": 7.9, "r²SCAN": {"site_without_the_guest": {"neighbours": "12 Mo at a mean 2.95 Å", "Voronoi_volume_A3": 17.7}, "guest_to_neighbours_A": {"Mo": [2.76, 2.77, 2.81, 2.85, 2.85, 2.86, 2.87, 2.93, 3.17, 3.2, 3.22, 3.23, 3.37]}, "guest_Voronoi_volume_A3": 18.0, "largest_move_of_the_host_A": 0.07, "guest_Bader_charge_e": 0.86, "segregation_energy_eV": 0.04}}, {"form": "in place of Mo, 2.3 Å from the plane", "such_places_per_nm2": 7.9, "r²SCAN": {"site_without_the_guest": {"neighbours": "11 Mo at a mean 2.84 Å", "Voronoi_volume_A3": 16.2}, "guest_to_neighbours_A": {"Mo": [2.61, 2.67, 2.72, 2.73, 2.76, 2.79, 2.79, 2.9, 3.01, 3.05, 3.12, 3.21]}, "guest_Voronoi_volume_A3": 16.3, "largest_move_of_the_host_A": 0.07, "guest_Bader_charge_e": 1.07, "segregation_energy_eV": 0.06}}, {"form": "in place of Mo, 1.7 Å from the plane", "such_places_per_nm2": 7.9, "r²SCAN": {"site_without_the_guest": {"neighbours": "9 Mo at a mean 2.78 Å", "Voronoi_volume_A3": 16.4}, "guest_to_neighbours_A": {"Mo": [2.57, 2.63, 2.71, 2.74, 2.75, 2.79, 2.82, 2.92, 2.94, 3.1, 3.14]}, "guest_Voronoi_volume_A3": 16.4, "largest_move_of_the_host_A": 0.08, "guest_Bader_charge_e": 1.03, "segregation_energy_eV": 0.07}}, {"form": "in place of Mo, 3.5 Å from the plane", "such_places_per_nm2": 7.9, "r²SCAN": {"site_without_the_guest": {"neighbours": "14 Mo at a mean 2.92 Å", "Voronoi_volume_A3": 15.9}, "guest_to_neighbours_A": {"Mo": [2.71, 2.74, 2.77, 2.77, 2.77, 2.8, 2.82, 2.86, 2.97, 3.09, 3.13, 3.14, 3.14, 3.17]}, "guest_Voronoi_volume_A3": 16.1, "largest_move_of_the_host_A": 0.09, "guest_Bader_charge_e": 1.01, "segregation_energy_eV": 0.22}}], "lowest_form": {"segregation_energy_eV": {"r²SCAN": -0.15, "PBEsol": -0.1, "RPBE": -0.11}, "agreement": "The methods agree on the sign. In r²SCAN, PBEsol and RPBE the boundary binds the guest. They span 0.05 eV, or 33% of the largest."}, "cohesion": {"method": "The cell is parted at the weakest cut that was found for the clean boundary (others may be as weak) by 13 Å of vacuum, with a dipole correction, and relaxed. The change in the work of separation is the guest's energy on the faces less that in its lowest form at the boundary (Rice and Wang's measure), so a positive one strengthens it and a negative one embrittles it. This is ideal brittle parting, with no plasticity, and it matters only as far as the guest gathers there. r²SCAN relaxed 3 of the potential's forms on the faces.", "lab_check": "This sort passed its lab check, of the sign of a guest's effect on cohesion in metals. Most of those measurements are loose, and the size of the change is unchecked.", "with_the_guest_in_its_lowest_form_on_or_just_under_either_face": {"form": "in place of Mo, in the outermost plane of a face", "r²SCAN": {"site_without_the_guest": {"neighbours": "8 Mo at a mean 2.80 Å"}, "guest_to_neighbours_A": {"Mo": [2.68, 2.74, 2.75, 2.78, 2.79, 3.03, 3.03, 3.05]}, "largest_move_of_the_host_A": 0.11, "guest_Bader_charge_e": 0.54, "change_in_work_function_eV": 0.03, "segregation_energy_eV": -0.97}, "change_in_work_of_separation_eV_per_guest": {"r²SCAN": -0.82, "PBEsol": -0.87, "RPBE": -0.76}, "at_this_coverage": {"r²SCAN": {"J_m2": -0.13, "percent_of_the_clean_work": -2.9}}, "agreement": "The methods agree on the sign. In r²SCAN, PBEsol and RPBE it lowers the work of separation of the boundary. They span 0.11 eV, or 13% of the largest."}, "with_the_guest_left_where_that_cut_finds_it": "the same form"}, "structure": {"about": "The lowest form at the boundary, relaxed in r²SCAN, in Å, from the guest outwards. The boundary is normal to z.", "cell": [[10.915, 0.0, 0.0], [-4.548, 9.276, 0.0], [0.0, 0.0, 25.211]], "atoms": "Al 0.00 0.00 0.00; Mo -0.68 -0.57 2.37; Mo 0.82 1.72 -1.72; Mo -1.02 -0.86 -2.31; Mo 0.79 -2.60 -0.23; Mo 2.74 0.01 0.03; Mo -2.74 -0.01 0.03; Mo 1.26 2.09 1.49; Mo -1.45 2.04 1.50; Mo 1.68 -0.84 -2.23; Mo -1.91 1.66 -1.67; Mo 2.05 -0.56 2.34; Mo -1.92 -2.51 -0.22; Mo -3.40 -0.56 2.36; Mo 0.35 -2.97 2.97; Mo -0.22 4.09 -1.06; Mo -0.12 0.95 -4.13; Mo 3.53 1.69 -1.67; Mo 0.31 1.30 4.09; Mo -0.15 -3.33 -2.80; Mo 3.52 -2.56 -0.24; Mo -3.75 -0.87 -2.29; Mo 3.99 2.08 1.56; Mo 0.48 4.63 1.27; Mo -2.37 -2.97 2.98; Mo -2.41 1.30 4.09; Mo 2.51 4.11 -1.06; Mo -4.22 2.07 1.55; Mo 2.61 0.95 -4.13; Mo 0.80 -1.55 -4.72; Mo -1.05 3.46 -3.51; Mo 2.58 -3.32 -2.80; Mo 4.45 -0.86 -2.29; Mo 1.25 -1.20 4.80; Mo -2.85 0.95 -4.12; Mo -2.95 4.10 -1.07; Mo -1.48 -1.20 4.80; Mo 1.69 3.45 -3.51; Mo 3.08 -2.97 2.97; Mo -0.54 3.75 3.58; Mo -2.88 -3.32 -2.81; Mo -4.66 1.69 -1.68; Mo 3.04 1.31 4.09; Mo -2.25 4.60 1.26; Mo -1.93 -1.56 -4.72; Mo 4.78 -0.56 2.36; Mo 5.46 -0.02 0.03; Mo 2.19 3.76 3.59; Mo 3.51 -1.55 -4.70; Mo -3.26 3.75 3.58; Mo -3.76 3.45 -3.50; Mo 3.96 -1.20 4.80; Mo -4.21 -1.20 4.80; Mo -0.57 -3.70 5.42; Mo 0.79 2.72 -5.98; Mo -0.59 0.58 6.61; Mo -1.05 0.23 -6.58; Mo -5.14 1.30 4.11; Mo 6.22 -2.57 -0.25; Mo -1.05 -4.04 -5.32; Mo 1.68 0.23 -6.58; Mo -4.66 -1.56 -4.72; Mo -1.94 2.72 -5.99; Mo 5.31 -3.32 -2.80; Mo 1.26 3.07 6.02; Mo 1.68 -4.04 -5.32; Mo 2.16 -3.70 5.41; Mo -4.99 4.61 1.27; Mo -1.46 3.07 6.01; Mo 2.14 0.58 6.61; Mo -5.59 0.95 -4.12; Mo -5.69 4.10 -1.07; Mo 5.81 -2.96 2.98; Mo -3.30 -3.70 5.42; Mo -3.31 0.58 6.61; Mo 3.52 2.72 -5.98; Mo -0.13 -2.27 -7.18; Mo 0.35 -1.93 7.28; Mo -3.78 0.23 -6.57; Mo -2.38 -1.93 7.29; Mo 4.40 0.23 -6.58; Mo -6.00 3.77 3.59; Mo -4.19 3.07 6.02; Mo 2.60 -2.27 -7.18; Mo 4.41 -4.05 -5.32; Mo -4.66 2.72 -5.99; Mo -2.86 -2.27 -7.18; Mo 3.08 -1.93 7.28; Mo -6.50 3.45 -3.51; Mo 4.89 -3.70 5.42; Mo 4.87 0.58 6.61; Mo -0.10 2.00 -8.50; Mo 0.33 2.36 8.47; Mo 0.75 -0.46 -9.01; Mo -1.04 4.50 -7.80; Mo -7.70 4.63 1.27; Mo 1.23 -4.41 7.87; Mo -2.40 2.36 8.47; Mo 2.62 2.00 -8.50; Mo -1.50 -4.41 7.87; Mo 1.69 4.50 -7.80; Mo 1.24 -0.14 9.09; Mo -2.83 2.00 -8.50; Mo -1.48 -0.14 9.09; Mo 5.32 -2.27 -7.18; Mo -1.98 -0.46 -9.01; Mo 3.06 2.36 8.48; Mo 5.80 -1.93 7.28; Mo 3.48 -0.46 -9.01; Mo -6.93 3.07 6.02; Mo -3.77 4.50 -7.80; Mo 7.14 -4.04 -5.32; Mo 3.95 -4.41 7.87; Mo 3.97 -0.14 9.09; Mo -4.21 -0.14 9.09; Mo -1.06 -3.01 -9.63; Mo -0.55 -2.65 9.80; Mo -4.71 -0.46 -9.02; Mo -5.13 2.36 8.47; Mo 1.67 -3.01 -9.62; Mo -5.56 1.99 -8.50; Mo 2.17 -2.65 9.80; Mo -3.28 -2.65 9.79; Mo -3.78 -3.01 -9.62; Mo 0.88 3.86 -10.24; Mo 4.40 -3.01 -9.63; Mo -0.60 1.62 10.92; Mo -1.85 3.86 -10.24; Mo -6.49 4.50 -7.80; Mo -1.03 1.23 -11.06; Mo 1.21 4.17 10.31; Mo -1.52 4.17 10.31; Mo 6.68 -4.42 7.87; Mo 2.13 1.62 10.92; Mo 1.70 1.23 -11.06; Mo 4.90 -2.65 9.80; Mo -0.26 -1.32 -11.34; Mo -3.33 1.62 10.92; Mo 0.43 -0.78 11.54; Mo 2.47 -1.32 -11.34; Mo -3.76 1.23 -11.06; Mo -2.30 -0.78 11.54; Mo -2.99 -1.32 -11.34; Mo -4.57 3.86 -10.24; Mo -4.24 4.17 10.31; Mo 4.43 1.23 -11.06; Mo 3.16 -0.78 11.54; Mo 5.20 -1.32 -11.34; Mo -6.05 1.62 10.92; Mo -5.03 -0.78 11.54; Mo 1.25 -3.41 12.35; Mo -1.48 -3.41 12.35; Mo 0.19 3.32 -12.58; Mo -6.97 4.17 10.31; Mo -7.30 3.86 -10.24; Mo -2.54 3.32 -12.58; Mo 2.92 3.32 -12.58; Mo 3.97 -3.41 12.35; Mo -5.26 3.32 -12.58; Mo 6.70 -3.41 12.35"}, "run_times": ["relaxations with the learned potential PET-MAD, which propose the guest's sites, 3 runs (128 to 160 atoms): 77 to 113 s each on 16 vCPUs (AMD EPYC).", "r²SCAN relaxation, 12 runs (128 to 160 atoms): 158 to 770 s each on 8 vCPUs (AMD EPYC, Intel Xeon).", "r²SCAN single point, with a search for lower electronic states, in the DFT code, 10 runs (128 to 160 atoms): 340 to 3,945 s each on 16 vCPUs (AMD EPYC, Intel Xeon).", "r²SCAN single point, with a search for lower electronic states, in the DFT code, 2 runs (128 to 160 atoms): 37 to 69 s each on one H200.", "PBEsol stresses of the perfect crystal, for its lattice, in the DFT code (1 atoms): 5 s on 16 vCPUs (AMD EPYC).", "PBEsol single point, with a search for lower electronic states, in the DFT code, 3 runs (128 to 160 atoms): 144 to 1,059 s each on 16 vCPUs (AMD EPYC, Intel Xeon).", "RPBE stresses of the perfect crystal, for its lattice, in the DFT code (1 atoms): 4 s on 16 vCPUs (AMD EPYC).", "RPBE single point, with a search for lower electronic states, in the DFT code, 3 runs (128 to 160 atoms): 100 to 792 s each on 16 vCPUs (AMD EPYC).", "PBEsol single point, with a search for lower electronic states, in the DFT code (160 atoms): 28 s on one H100.", "PBEsol single point, with a search for lower electronic states, in the DFT code, 2 runs (160 atoms): 20 to 32 s each on one H200.", "RPBE single point, with a search for lower electronic states, in the DFT code (160 atoms): 25 s on one H100.", "RPBE single point, with a search for lower electronic states, in the DFT code, 2 runs (160 atoms): 21 to 28 s each on one H200.", "r²SCAN relaxation, 5 runs (160 atoms): 349 to 577 s each on 16 vCPUs (AMD EPYC, AMD EPYC 9R45, Intel Xeon, Intel Xeon 6975P-C)."]}